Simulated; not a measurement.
{"formula": "Li3ReH8", "space_group": "Cm", "property": "effective masses", "method": {"name": "r²SCAN without spin–orbit coupling or phonons, as the bare bands' conductivity masses, averaged over each edge's carriers at 300 K", "program": "The DFT code and BoltzTraP2 26.3.1", "known_error": "We have no test on bands as narrow as its holes', whose masses depend strongly on the functional, and whose real carriers often hop as small polarons, while in our tests the electrons' masses of 12 semiconductors were 8% off HSE06's."}, "notes": ["A carrier's mass is the harmonic mean over directions.", "The distance to the next band is the least at one k-point, among the states within 0.1 eV of the edge.", "Spin–orbit coupling on its heavy atoms can change the masses markedly.", "Coordinates of k are in the reciprocal axes of the conventional cell.", "The remaining notes are on the crystal's structure and ground state.", "The gap in r²SCAN is typically 20 to 30% too narrow, by our tests."], "values": {"electron_mass_mₑ": 1.0, "electron_masses_by_direction_mₑ": {"at 9° from the normal to the bc plane": 0.64, "along b": 0.81, "at 9° from c": 7.7}, "electron_density_of_states_mass_mₑ": 2.4, "effective_density_of_conduction_states_at_300_K_per_cm3": 9.2e+19, "conduction_bottom_at": "near k = (0.78, 0, −0.72)", "distance_to_the_next_conduction_band_eV": 1.19, "hole_mass_mₑ": 3.7, "hole_masses_by_direction_mₑ": {"at 11° from a": 2.0, "along b": 4.4, "at 11° from the normal to the ab plane": 14}, "hole_density_of_states_mass_mₑ": 5.0, "effective_density_of_valence_states_at_300_K_per_cm3": 2.8e+20, "valence_top_at": "zone-boundary point k = (0, 1, 0)", "distance_to_the_next_valence_band_eV": 2.59}, "structure": {"cell": {"a": 7.961, "b": 6.481, "c": 4.883, "beta": 128.23}, "sites": [["Li", "2a", 0, 0, 0], ["Li", "4b", 0.0327, 0.289, 0.5349], ["Re", "2a", 0.7053, 0, 0.2014], ["H", "2a", 0.4626, 0, 0.8045], ["H", "2a", 0.4941, 0, 0.2103], ["H", "2a", 0.7312, 0, 0.8876], ["H", "2a", 0.9782, 0, 0.4035], ["H", "4b", 0.1857, 0.2443, 0.0858], ["H", "4b", 0.2979, 0.3437, 0.5465]], "relaxed_in": "r²SCAN", "starting_structure": "a guess, made by putting other elements into another crystal's structure, and relaxing or resizing it with learned potentials"}, "ground_state": {"method": "r²SCAN", "program": "dft", "energy_above_hull_meV_per_atom": 0, "magnetic_order": "none"}, "run_times": {"this_property": ["r²SCAN single point with band energies (12 atoms, 100 k-points, bands at 152 k-points): 16 s on 4 vCPUs (Intel Xeon).", "r²SCAN single point with band energies, 4 runs (12 atoms, 100 k-points): from 5 s to 7 s (both of those: bands at 320 k-points) on 16 vCPUs (Intel Xeon), summing to 25 s.", "BoltzTraP2, band interpolation and Boltzmann transport (12 atoms, 2 bands, 653 irreducible k-points): 10 s on 4 vCPUs (AMD EPYC).", "Together these used 8.4 vCPU-minutes."]}}